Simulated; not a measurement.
{"reaction": "Ta(NH2)2I3 + NH3 → Ta(NH2)3I2 + HI", "what": "Protolysis in the gas: the NH2 of NH3 takes the place of I on Ta, and that leaves with its H.", "about": "One reaction of two uncharged molecules in the gas. The first is a precursor for atomic layer or chemical vapour deposition, a fragment of one or the product of its earlier exchanges, and the other a co-reactant, etchant, by-product or radical that it may meet. Such reactions run where doses overlap, and are only analogues of those on a surface. The reaction was listed by rule, so the same pair may react faster in another way, and its molecules may never have been made. Each is taken as a monomer, though some, such as BH3 and many of Al's, dimerise. Formulas show which atoms are joined, and no multiple bonds.", "method": {"program": "PySCF 2.15.1, in Gaussian basis sets with density fitting. Elements beyond Kr have scalar-relativistic core potentials, and lighter ones no relativity.", "search": "The learned potential OrbMol-v2 searched each molecule's shapes, conformers and spins. It sought the path from random guesses with the bonds half made, and by drawing the free molecules together, and followed each saddle down on both sides. Isomers of one complex are taken to interconvert freely.", "structures": "The lowest few forms of each molecule and the lowest path's saddles were relaxed in ωB97X-D3(BJ), in def2-TZVP with def2-SVP on C and H. So were that path's intermediates, and the reactants' complex and the deepest one where the potential binds them by over 34 kJ/mol, in one whole spin. That functional also gave the harmonic vibrations (by finite differences), the dipoles, the Mayer bond orders and the Hirshfeld charges, whose free atoms are spherical, spin-restricted Hartree–Fock ones.", "energies": "Single points on those structures in def2-TZVPD, with no counterpoise correction. ωB97M-V is the main method, and each molecule has the spin that is lowest in it. Open shells are unrestricted, and so is a singlet saddle, pair's complex or molecule with a partly filled d shell, where ωB97X-D3(BJ) finds that lower. Those states were tested for stability only in that functional, from which the others start. The d⁰ molecules of Cr, Ru and Os were tested too, unless a doubt says otherwise, but are taken as open shells only where all four functionals prefer that by 8 kJ/mol or more, since exact exchange favours it. Other singlet molecules are restricted and untested. r²SCAN has no exact exchange, and usually puts barriers too low. Spin–orbit coupling is left out, but for the levels of free O, OH and halogen atoms, which are from separate first-order PBE0 runs in our DFT code.", "CCSD(T)": "On restricted Hartree–Fock orbitals with a frozen core, in def2-TZVPP, plus MP2's change on going to def2-QZVPP. It isn't extrapolated to a complete basis. Transition metals' outer s and p shells, and the d shells of Ga to Br and In to I, are correlated in these valence bases with no counterpoise correction, which overbinds their saddles and complexes (by up to 26 kJ/mol, or 39%, in a few tests in MP2).", "thermal_terms": "Ideal gases at 1 bar, of rigid rotors with unscaled harmonic vibrations, each in one conformer. The entropy of modes under about 100 cm⁻¹ is damped by Grimme's formula. All the methods share these terms.", "rates": "Transition-state theory from the free reactants over each saddle, with Eckart's tunnelling. That is in series with their meeting, as hard spheres 5 Å across, and with the products' parting, by detailed balance with such a meeting (or for a single product, with its falling apart at kT/h). They're forward rates, in the limit of high pressure, with any complex in a steady state. An error of 10 kJ/mol changes one eightfold at 300 °C. The shared entropies' error can be tenfold too, and isn't in the spread."}, "known_errors": ["Against measurements on small molecules, ωB97M-V missed three of our five marks. Its reaction enthalpies are off by 7 kJ/mol on average (8%) in 27 cases with no transition metal, which passed, and by 20 (24%) in 14 with one, which missed. Its 16 rates of abstraction are off threefold on average, which passed. Its 12 other rates are off twentyfold, and their changes between like cases by 106%, which missed. The worst are its only two of transition metals: Ti(NMe2)4 with NH3 is ten million times too slow, for no known reason, and Fe(CO)4 with H2, which changes spin, 20,000 times too fast. Its 20 activation energies are off by 7 kJ/mol (42%), which missed. In that order CCSD(T), which lacks that Ti case, is off by 6%, 16%, elevenfold, eightfold and 21%. Four more cases have no calculated rate. Nearly all the rates are of silanes and germanes, and none is of Mo, W, Ru, Rh or Ir, nor of an exchange between centres, a silylation, an addition to an oxo or a transfer of O.", "In 47 random cases with a rate, most of them small, a separate search from other random starts gave one over ten times higher in 1 (2%), by 300,000 times, and over ten times lower in 2.", "DFT refines only the potential's lowest saddle for a stage, unless that fails. "], "molecules": {"Ta(NH2)2I3": {"spin": "singlet", "reacting_bonds": ["Ta–I 2.67 Å, order 1.06"], "charges_e": ["Ta +0.54"], "dipole_D": 4.08, "symmetry_number": 1}, "NH3": {"spin": "singlet", "reacting_bonds": ["H–N 1.01 Å, order 1.00"], "dipole_D": 1.7, "symmetry_number": 3}, "Ta(NH2)3I2": {"spin": "singlet", "reacting_bonds": ["Ta–N 1.99 Å, order 1.23"], "charges_e": ["Ta +0.64"], "dipole_D": 1.51, "symmetry_number": 2}, "HI": {"spin": "singlet", "reacting_bonds": ["H–I 1.61 Å, order 0.99"], "dipole_D": 0.51, "symmetry_number": 1}}, "reaction_enthalpy_at_298_K_kJ_mol": {"ωB97M-V": 29.3, "PW6B95-D3(BJ)": 46.3, "PBE0-D3(BJ)": 44.6, "r²SCAN-D4": 39.3, "CCSD(T)": 40.8, "range": "17.0 kJ/mol, 42% of their mean size", "signs": "agree"}, "of_which_zero_point_kJ_mol": -12.6, "reaction_entropy_at_298_K_J_mol_K": -1.3, "ωB97M-V_reaction_free_energy_at_1_bar_kJ_mol": {"100 °C": 29.5, "200 °C": 29.0, "300 °C": 28.2, "400 °C": 27.1}, "paths": [{"whole_spin": "singlet", "tries": 360, "path": "The lowest found. A lower one may exist.", "stages": [{"saddle_between": "the reactants' complex and the products' complex, by descents in DFT", "imaginary_mode_cm-1": "403i", "enthalpy_over_the_free_reactants_at_298_K_kJ_mol": {"ωB97M-V": 18.7, "PW6B95-D3(BJ)": 28.2, "PBE0-D3(BJ)": 12.3, "r²SCAN-D4": 7.9, "CCSD(T)": 23.4, "range": "20.3 kJ/mol, 112% of their mean size", "signs": "agree"}, "of_which_zero_point_kJ_mol": -9.4, "entropy_at_298_K_J_mol_K": -152.8, "parting": ["Ta–I 4.24 Å, order 0.07", "H–N 1.55 Å, order 0.21"], "forming": ["Ta–N 2.08 Å, order 0.91", "H–I 1.75 Å, order 0.74"], "charge_on_the_first_reactants_atoms_e": -0.02, "structure_Å": "Ta 0.00 0.00 0.00; I -1.39 1.36 1.86; I 2.07 -0.70 -1.57; I 0.23 -3.51 2.36; N -0.37 1.47 -1.25; H -0.94 2.28 -1.02; H 0.15 1.63 -2.11; N -1.20 -1.46 -0.33; H -1.14 -2.30 0.24; H -1.93 -1.52 -1.03; N 1.27 -0.48 1.57; H 1.17 -0.02 2.47; H 0.80 -1.91 1.95; H 2.25 -0.66 1.39"}], "lowest_complexes_found": [{"what": "the reactants' complex", "enthalpy_over_the_free_reactants_at_298_K_kJ_mol": {"ωB97M-V": -110.5, "PW6B95-D3(BJ)": -103.4, "PBE0-D3(BJ)": -105.0, "r²SCAN-D4": -100.5, "range": "10.0 kJ/mol, 10% of their mean size", "signs": "agree"}, "entropy_at_298_K_J_mol_K": -152.2, "parting": ["Ta–I 2.72 Å, order 1.00", "H–N 1.02 Å, order 0.96"], "forming": ["Ta–N 2.35 Å, order 0.44", "H–I 3.02 Å, order 0.00"], "charge_on_the_first_reactants_atoms_e": -0.23}]}], "rates": {"°C": [100, 200, 300, 400], "log10_rate_constant_cm3_per_molecule_and_s": {"ωB97M-V": [-17.0, -16.3, -15.8, -15.4], "PW6B95-D3(BJ)": [-18.4, -17.4, -16.7, -16.1], "PBE0-D3(BJ)": [-16.4, -15.6, -15.2, -14.9], "r²SCAN-D4": [-15.7, -15.1, -14.8, -14.6], "CCSD(T)": [-17.7, -16.8, -16.2, -15.8], "range": [2.7, 2.3, 1.9, 1.5]}, "ωB97M-V_log10_chance_per_collision": [-7.8, -7.1, -6.6, -6.3], "ωB97M-V_limited_at_300_°C_by": "a saddle", "ωB97M-V_tunnelling_factor_at_the_highest_saddle": [1.0, 1.0, 1.0, 1.0]}, "run_times": ["search over shapes, conformers and spins, with the learned potential OrbMol-v2, 4 runs (2 to 12 atoms): 7 to 58 s each on 4 vCPUs (AMD EPYC, Intel Xeon).", "ωB97X-D3(BJ) relaxations and vibrations, and single points in four functionals, in PySCF, 2 runs (10 to 12 atoms): 1,349 to 1,565 s each on 8 vCPUs (AMD EPYC).", "ωB97X-D3(BJ) relaxations and vibrations, and single points in four functionals, in PySCF, 2 runs (2 to 4 atoms): 11 to 16 s each on 4 vCPUs (AMD EPYC).", "search for a reaction's path, with the learned potential OrbMol-v2, 2 runs (14 atoms): 454 to 510 s each on 16 vCPUs (AMD EPYC, Intel Xeon).", "ωB97X-D3(BJ) saddle search and vibrations, and single points in four functionals, in PySCF (14 atoms): 2,635 s on 16 vCPUs (AMD EPYC).", "ωB97X-D3(BJ) relaxation of a complex, its vibrations, and single points in four functionals, in PySCF (14 atoms): 1,002 s on 16 vCPUs (AMD EPYC).", "CCSD(T) in a triple-zeta basis, and MP2 in that and a quadruple-zeta one, in PySCF, 3 runs (10 to 14 atoms): 2,626 to 14,445 s each on 32 vCPUs (AMD EPYC).", "CCSD(T) in a triple-zeta basis, and MP2 in that and a quadruple-zeta one, in PySCF, 2 runs (2 to 4 atoms): 5 to 8 s each on 4 vCPUs (AMD EPYC)."]}